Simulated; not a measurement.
{"series": "Adsorption of compounds of Mo on hydroxylated α-Al₂O₃(0001), with 15.3 bridging OH per nm², beyond DFT", "what_changes": "the ligands", "about": "These values are gathered from the members' own records, and the series may have further members that aren't given here. A pair of members is compared in the methods that have both. The methods disagree on it if two put it in opposite orders, each by more than any stated margin, and it's otherwise too close to tell if one is within that margin. Signs are counted likewise. A percentage is null where the mean size is within the margin. Agreement between methods doesn't show that they're right.", "quantities": [{"quantity": "adsorption energy, in eV", "methods_and_checks": ["Plane-wave PAW DFT, with one adsorbate in a periodic slab's cell. A learned potential proposed the poses, r²SCAN+rVV10 relaxed the best, and the other functionals took its lowest structure, which they relaxed again on metals and left as it was elsewhere, so another form may be lower in them. Each value is for the lowest structure found in which the adsorbate stays whole, counted from the clean slab and the free adsorbate, and is negative for binding. A member that reacted in every start, or in effect in its lowest structure, is missing. Reactions weren't searched for and no barrier was calculated, so a member with no remark on a lower product may be only metastable too. Members can also differ in their cell, as each one's coverage shows, and unlike surfaces in their slab's thickness and in how fully they're ended. The methods beyond DFT are single points on r²SCAN+rVV10's structures. The RPA takes the whole slab and PBEsol's orbitals, and rSE adds renormalised single excitations. A CCSD(T)-corrected value is RPA+rSE's on the slab, or failing that r²SCAN+rVV10's, plus CCSD(T)'s difference from it on a capped cluster."], "members": [{"member": "MoOCl4", "note": "0.7 per nm²; Mo bonded to the surface's O at 1.81 Å, hydrogen-bonded, with 1 Al–O and 1 O–H bonds of the slab opened; in r²SCAN+rVV10 its class is unchecked against measurements; in RPA+rSE its class is unchecked against measurements", "RPA+rSE": -1.2, "RPA": -0.75, "r²SCAN+rVV10": -1.14, "rev-vdW-DF2": -1.07, "RPBE-D3": -1.06, "HSE06-D3": -1.36, "ωB97M-V": -1.05}, {"member": "MoF6", "note": "0.7 per nm²; Mo bonded to the surface's O at 1.81 Å, hydrogen-bonded, with 1 Al–O and 1 O–H bonds of the slab opened; in r²SCAN+rVV10 its class is unchecked against measurements; in RPA+rSE its class is unchecked against measurements", "RPA+rSE": -1.2, "RPA": -1.15, "r²SCAN+rVV10": -1.47, "rev-vdW-DF2": -1.24, "RPBE-D3": -0.94, "HSE06-D3": -1.39, "ωB97M-V": -1.36}], "agreement": {"margin": 0.05, "all methods": {"on_each_member's_sign": {"agree": 2, "disagree": 0}, "on_each_pair's_order": {"agree": 0, "disagree": 1}}, "RPA against RPA+rSE": {"on_each_member's_sign": {"agree": 2, "disagree": 0}, "on_each_pair's_order": {"agree": 0, "disagree": 0, "too_close_to_tell": 1}, "mean_difference": 0.25, "mean_absolute_difference_as_percent_of_the_mean_size": 20.8, "mean_absolute_difference_in_changes_between_members_as_percent_of_their_mean_size": null}, "r²SCAN+rVV10 against RPA+rSE": {"on_each_member's_sign": {"agree": 2, "disagree": 0}, "on_each_pair's_order": {"agree": 0, "disagree": 0, "too_close_to_tell": 1}, "mean_difference": -0.105, "mean_absolute_difference_as_percent_of_the_mean_size": 13.8, "mean_absolute_difference_in_changes_between_members_as_percent_of_their_mean_size": null}, "rev-vdW-DF2 against RPA+rSE": {"on_each_member's_sign": {"agree": 2, "disagree": 0}, "on_each_pair's_order": {"agree": 0, "disagree": 0, "too_close_to_tell": 1}, "mean_difference": 0.045, "mean_absolute_difference_as_percent_of_the_mean_size": 7.1, "mean_absolute_difference_in_changes_between_members_as_percent_of_their_mean_size": null}, "RPBE-D3 against RPA+rSE": {"on_each_member's_sign": {"agree": 2, "disagree": 0}, "on_each_pair's_order": {"agree": 0, "disagree": 0, "too_close_to_tell": 1}, "mean_difference": 0.2, "mean_absolute_difference_as_percent_of_the_mean_size": 16.7, "mean_absolute_difference_in_changes_between_members_as_percent_of_their_mean_size": null}, "HSE06-D3 against RPA+rSE": {"on_each_member's_sign": {"agree": 2, "disagree": 0}, "on_each_pair's_order": {"agree": 0, "disagree": 0, "too_close_to_tell": 1}, "mean_difference": -0.175, "mean_absolute_difference_as_percent_of_the_mean_size": 14.6, "mean_absolute_difference_in_changes_between_members_as_percent_of_their_mean_size": null}, "ωB97M-V against RPA+rSE": {"on_each_member's_sign": {"agree": 2, "disagree": 0}, "on_each_pair's_order": {"agree": 0, "disagree": 0, "too_close_to_tell": 1}, "mean_difference": -0.005, "mean_absolute_difference_as_percent_of_the_mean_size": 12.9, "mean_absolute_difference_in_changes_between_members_as_percent_of_their_mean_size": null}}}]}